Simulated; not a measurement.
{"film": "amorphous In–Zn oxide (In:Zn = 1:5)", "defect": "an added N₂ molecule", "series": "N₂ molecules in amorphous In–Zn oxide (In:Zn = 1:5), from site to site", "method": "Plane-wave PAW DFT in our DFT code, at the one k-point (¼, ¼, ¼) and at the film's own fixed lattice. r²SCAN found the structures, with the middle of a smooth cutoff at 330 eV in the searches and then at 540 eV. HSE06, DD-PBE0 and HISS are single points at those structures, at 510 eV. DD-PBE0 has 1/ε∞ = 0.253 of exact exchange, by the film's calculated ε∞, and HISS is a double range-separated hybrid. An even number of electrons was relaxed without spin, and then tested for a lower magnetic state in r²SCAN, but not in the hybrids. \"HSE06, relaxed\" is no single point, but has each structure converged again in HSE06. At each charge DFT relaxed starting structures about the site. Where a first round of those gave a form of the wanted sort, with an even number of electrons, a learned potential proposed more. The lowest form of that sort was taken, which needn't be the lowest in the cell. Where hops were searched, it then settled, step by step, into any lower minimum that it reaches with its charge kept, either over less than 0.2 eV or, if that minimum is no hop away, by a way no higher than its lowest hop. The film wasn't annealed about it. Only whole, neutral N₂ was searched. The first starts lay within about 3.5 Å of the chosen O, and were followed wherever they relaxed to. No dispersion correction was added, which would lower a molecule's energy in the film. Its turning and rattling are treated as harmonic vibrations, which is crude in a wide void. A formation energy counts from the free molecule at rest. The edges are from a 2×2×2 mesh through Γ. Electrons that spread over more than a quarter of the atoms are the band's, and give no value. Atoms' charges and spins, lengths and harmonic wavenumbers are r²SCAN's, the last with all but the defect's own atoms held. A free energy adds the ideal gases, those atoms' modes and an O₂'s spin states, less the chosen O's three modes for each O of the film that those atoms include or replace, and no other change in the film's vibrations or edges. To see whether the glass itself had relaxed, each of r²SCAN's forms was undone and relaxed, which can miss a gain. A form one hop away wasn't, and may include one. It's the end of a hop that was recorded, and others may end lower. In, Ga and Zn count as bonded to O, F or N within 2.65, 2.35 and 2.5 Å, and to Cl within 0.35 more. Two anions are bonded within 2.1 Å, or 2.3 with Cl. A metal's count of O leaves out an added O₂. Its bond to O is broken or made if it passes that length by 0.15 Å on both sides. Coordinates are in Å from the middle of the defect's anions, or from the O that has most of a lone hole, as are a form's distances to the chosen site and to other forms. The film's change leaves out any atom that is added or taken out, with its bonds.", "film's_making": "The film is modelled by 6 cubic, periodic and stoichiometric cells of 150 atoms, with no surface and no hydrogen of their own. A learned potential cooled each from a melt, at 30 K/ps from 1,900 to 700 K, at no pressure. Most compositions were cooled more slowly, but those like this one then tend to crystallise. 2 more of this film's cells were dropped for beginning to crystallise. r²SCAN relaxed the cells to zero pressure, though a cube keeps a shear stress of about 1 GPa, and aged them: it put a vacancy (neutral, and +2) or a proton at each O, or a hydride beside each metal atom, relaxed, undid that and relaxed again, and kept any form that was over 0.04 eV lower with no O–O or metal–metal bond. A wider search can still find lower ones. A sputtered or ALD film isn't made so, and its structure may differ.", "known_errors": "At 30 sites of ten such defects in three compositions, r²SCAN's search was repeated with up to twice the starts and other random shakes. Of their 55 forms, 51 kept their energy within 0.05 eV. The other four differed by 0.3 to 0.5 eV (20 to 35% of r²SCAN's mean gap), two each way, so a search can miss a lower form. In cells four times as large, relaxed again in r²SCAN at the lower cutoff and with no new search, 55 formation energies moved by 0.13 eV, and 39 levels by 0.12 (root mean squares; both about 9% of that gap). Those of charged added O, of two holes and of two trapped electrons moved by up to 0.5. At the same structures, 16 r²SCAN levels differed in VASP by 0.04 eV, and 47 formation energies by 0.08 (root mean squares; 3 and 6% of that gap).", "lab_check": "No energy or level of this defect in an amorphous film was compared with a measurement, so those and their trends with composition are unchecked.", "cell": {"atoms": "In12 Zn60 O78", "side_Å": 12.24, "film's_density_g/cm³": 5.92}, "site": "cell 3, site 132, an O that was chosen beside its cell's widest void", "cell's_gap_eV": {"r²SCAN": 0.87, "HSE06": 1.99, "DD-PBE0": 2.71, "HISS": 2.87, "HSE06, relaxed": 2.01}, "charges": [{"charge": "0", "starting_structures": "27", "it_is": "an N₂ molecule", "bonds": ["N–N at 1.096 Å"], "its_anions": [{"atom": "N", "its_metals_(and_how_many_O_each_has)": "Zn at 2.26 Å (4 O)", "Bader_charge_e": -0.08}, {"atom": "N", "its_metals_(and_how_many_O_each_has)": "Zn at 2.44 Å (4 O)", "Bader_charge_e": -0.05}], "from_the_chosen_site_Å": 3.13, "film's_change": {"furthest_move": "Zn by 1.43 Å", "move_over_0.5_Å": "2 Zn, 9 O and 1 In", "bonds_broken": "1 In–O and 7 Zn–O", "bonds_made": "1 In–O and 6 Zn–O"}, "atoms_within_3.5_Å_xyz": "N 0.49 0.23 -0.04; N -0.49 -0.23 0.04; O -1.84 1.90 0.05; Zn 2.68 -0.04 0.45; O 2.18 -1.59 -0.81; Zn -2.34 -1.54 -0.85; O 1.78 -0.67 2.26; Zn 0.92 -2.86 0.01; O -1.03 -2.81 -0.20; O 0.07 2.12 -2.15; O -1.46 -0.36 2.70; In -1.95 1.36 -2.03; O 0.43 2.69 1.57; In -1.36 1.77 2.24; Zn 0.08 -1.61 2.77; In -0.23 3.27 -0.33; O -2.04 -0.61 -2.52", "its_own_atoms'_wavenumbers_cm⁻¹": [2351, 297, 257, 180, 161, 144], "formation_energy_eV": {"r²SCAN": 1.32, "HSE06": 1.7, "DD-PBE0": 1.68, "HISS": 1.48, "HSE06, relaxed": 1.7}, "to_add_for_a_free_energy_eV": {"against": "1 bar of N₂"}}], "notes": ["At charge 0, the film doesn't go back once the defect is undone, but in r²SCAN stays 0.25 eV over where it began."], "note_on_the_runs": "A run of rough relaxations has up to four, with the time of all and the steps of the longest.", "run_times": ["rough r²SCAN relaxations of a search, in our DFT code, 9 runs (150 to 152 atoms): 36 to 1,065 s each on 4 vCPUs (AMD EPYC, Intel Xeon).", "relaxations with a learned potential, and not DFT (152 atoms): 7 s on one shared H100.", "r²SCAN relaxation and single point, in our DFT code, 3 runs (150 to 152 atoms): 153 to 314 s each on 8 vCPUs (AMD EPYC, Intel Xeon).", "single points in HSE06, DD-PBE0, HISS, with the search for lower states, in our DFT code, 2 runs (150 to 152 atoms): 37 s each on one H100.", "HSE06 relaxation and single point, in our DFT code, 2 runs (150 to 152 atoms): 21 s each on one H100.", "r²SCAN force constants by finite differences, in our DFT code, 2 runs (150 to 152 atoms): 156 to 611 s each on 8 vCPUs (AMD EPYC, Intel Xeon).", "the molecule N₂ in each method, with its modes, in our DFT code (2 atoms): 181 s on 8 vCPUs (AMD EPYC).", "single points in r²SCAN, HSE06, DD-PBE0, HISS, with the search for lower states, in our DFT code (150 atoms): 119 s on one H100.", "single points in HSE06, with the search for lower states, in our DFT code (150 atoms): 34 s on one H100."]}